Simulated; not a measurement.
{"formula": "SrPd3Be2", "space_group": "P6/mmm", "property": "plasma frequency and Fermi velocity", "method": {"name": "r²SCAN", "program": "The DFT code and BoltzTraP2 26.3.1", "known_error": "In our tests on 28 metals, its plasma frequencies missed the measured ones by 13% in the median and were mostly too high, most of all in the magnets Fe and FeSn, at 1.7 and 2.6 times the measured."}, "notes": ["BoltzTraP2 interpolated the bands from 462 irreducible k-points. The sums over the Fermi surface are at 300 K, without spin–orbit coupling. The plasma frequency is Drude's, unscreened. All electrons are taken to have one mean free path λ, which isn't calculated. Correlations that make electrons heavier are left out."], "values": {"plasma_frequency_eV": 5.11, "rms_fermi_velocity_1e5_m_per_s": 7.44, "resistivity_times_mean_free_path_1e-16_ohm_m2": 15.0, "lowest_plasma_frequency_eV": 3.76, "highest_plasma_frequency_eV": 7.08, "resistivity_times_mean_free_path_along_best_axis_1e-16_ohm_m2": 8.55, "resistivity_times_mean_free_path_along_worst_axis_1e-16_ohm_m2": 24.0}, "structure": {"cell": {"a": 5.609, "c": 3.451}, "sites": [["Sr", "1a", 0, 0, 0], ["Pd", "3g", 0.5, 0, 0.5], ["Be", "2c", "1/3", "2/3", 0]], "relaxed_in": "r²SCAN", "starting_structure": "a guess, made by putting other elements into another crystal's structure, and relaxing or resizing it with learned potentials"}, "ground_state": {"method": "r²SCAN", "program": "dft", "energy_above_hull_meV_per_atom": 0, "magnetic_order": "none"}, "notes_on_the_results": {"notes": ["The plasma frequency is 3.76 eV in the ab plane and 7.08 along c, with a root mean square of 5.11. On their own k-mesh, these sums have 0.28 states per eV and atom at the Fermi level.", "The resistivity times λ is 24.0 × 10⁻¹⁶ Ω m² in the ab plane and 8.55 along c, with a harmonic mean of 15.0."]}, "run_times": {"this_property": ["r²SCAN single point with band energies, 4 runs (6 atoms, 588 k-points): from 4 s (bands at 96 k-points) to 10 s (bands at 320 k-points) on 4 vCPUs (AMD EPYC), summing to 29 s.", "r²SCAN single point with band energies (6 atoms, 588 k-points, bands at 462 k-points): 11 s on 16 vCPUs (Intel Xeon).", "BoltzTraP2, band interpolation and Boltzmann transport, 3 runs (6 atoms, 3 bands): from 6 s (96 irreducible k-points) to 8 s (462 irreducible k-points) on 4 vCPUs (AMD EPYC), summing to 21 s.", "Together these used 6.3 vCPU-minutes."]}}